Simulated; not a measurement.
{"material": "R-3m Ba₃As₂O₈(0001) on P6₃/mmc MoS₂(0001)", "family": "junctions of semiconductors and insulators", "design": {"substrate": "MoS2", "film": "Ba3As2O8", "fit": 1}, "method": "One abrupt interface between two stoichiometric slabs in vacuum, at 0 K, with the film strained to the substrate. Indices are on the axes of each space group's standard setting. Each crystal was relaxed beforehand in r²SCAN+rVV10 in VASP. The learned potential PET-MAD ranked its faces and endings, and with D3 chose the arrangement, and but for magnetic metals and some other magnets set the film's thinning and inner displacements and each slab's far face, which DFT holds as they are. r²SCAN+rVV10 in our DFT code (PAW, 480 eV, dipole correction) relaxed up to 6 Å on each side of the interface, and the same atoms of each slab alone, for up to three pairs of endings. The values are those of the pair with the highest work of separation less the cost of its two cuts, which is the potential's less what the bare slabs gain in DFT. Band edges are those of the unstrained bulk crystals in HSE06, plus any spin–orbit shift from r²SCAN in VASP, lined up by the atoms' potentials in each slab's middle, and followed to the interface along any field there.", "check_against_measurements": {"summary": "The valence offsets were compared with published measurements on 103 pairs, whatever face was measured, and the conduction offsets on 40, many of them derived from measured gaps. They were 0.91 and 0.93 eV off (root mean square). Half of the valence offsets were within 0.38 eV, but 19 missed by over 1 eV, and the worst by 3.9 eV. Sorted afterwards, those with a face that is said to be made neutral by a partly filled plane, or with a warning of a field, did no better than predicting no change, and those with a gap of over 6 eV were about 1.2 eV off. The work and the dipole are unchecked. About a fifth of the library was added after this comparison: most of its magnets, ordered alloys and semimetals, every crystal of over 24 atoms, and those with Pr, Nd or a noble gas.", "properties": {"valence offset": {"bar": "missed, with a mean error in a change of 0.92 eV, against a bar of 0.35 and 1.76 for predicting no change", "least_change_taken_as_resolved": "0.95 eV"}, "conduction offset": {"bar": "missed, with a mean error in a change of 0.70 eV, against a bar of 0.35 and 1.42 for predicting no change", "least_change_taken_as_resolved": "0.95 eV"}}}, "known_limit": "Our DFT code often warns that a k-mesh, which is shifted off Γ, lacks the crystal's symmetry. For 107 bulk crystals with that warning, the HSE06 gaps were within 0.1 eV of VASP's. Its effect on the slabs is untested.", "warnings": ["Nothing tests how far the two crystals would react in time, or whether this interface could be grown. Other faces, endings or oxygen contents can give very different values."], "substrate": {"formula": "MoS2", "space_group": "P6_3/mmc", "lattice_lengths_A": [3.175, 3.175, 12.402], "face": "(0001)", "cells_in_the_ending": 1, "outer_planes_before_relaxing": "S, Mo at 1.6 Å", "on_the_relaxed_bare_face": "each element's outermost atom lies at a depth of 0.0 Å for S and 1.6 Å for Mo", "hse06_gap_eV": 1.45, "r2scan_rvv10_gap_without_spin_orbit_coupling_eV": 1.01, "spin_orbit_coupling_included": true, "bare_ionisation_energy_eV": 5.73, "bare_electron_affinity_eV": 4.29}, "film": {"formula": "Ba3As2O8", "space_group": "R-3m", "lattice_lengths_A": [5.752, 5.752, 21.204], "face": "(0001)", "cells_in_the_ending": 1, "outer_planes_before_relaxing": "Ba, O₃ at 0.6 Å, As at 1.1 Å, BaO₂ at 2.7 Å", "on_the_relaxed_bare_face": "each element's outermost atom lies at a depth of 0.0 Å for Ba, 0.5 Å for O and 1.1 Å for As", "note": "The lattice lengths are the unstrained crystal's, and the bare levels the strained film's.", "hse06_gap_eV": 6.27, "r2scan_rvv10_gap_without_spin_orbit_coupling_eV": 5.1, "spin_orbit_coupling_included": true, "bare_ionisation_energy_eV": 5.39, "bare_electron_affinity_eV": -0.88}, "fit": "1 cell of Ba₃As₂O₈(0001) on 3 of MoS₂(0001), with [11-20] along [1-100], in 26.2 Å² and 75 atoms; the film is strained by −4.4% and −4.4% in the plane and +3.4% along its normal", "values": {"valence_offset_eV": -0.07, "conduction_offset_eV": 4.75, "work_of_separation_J_per_m2": 0.34, "shortest_distance_across_A": 3.47, "interface_dipole_eV": -0.42, "alignment": "between types I and II, as the two valence edges are nearly level"}, "standard_errors": {}, "definitions": {"valence_offset_eV": "The film's valence edge less the substrate's.", "conduction_offset_eV": "The film's conduction edge less the substrate's.", "work_of_separation_J_per_m2": "The energy to part the interface into two relaxed slabs, with the film still strained.", "shortest_distance_across_A": "The shortest distance between an atom of the substrate and one of the film.", "interface_dipole_eV": "How far joining raises the film's levels against the substrate's, from where a common vacuum level puts them."}, "search": ["the learned potential PET-MAD, with D3's dispersion, relaxed 32 placings, and has a work of separation of 0.44 J/m² for this one", "MoS₂ ends, before relaxing and in one cell of its face, in S, Mo at 1.6 Å", "Ba₃As₂O₈ ends, before relaxing and in one cell of its face, in Ba, O₃ at 0.6 Å, As at 1.1 Å, BaO₂ at 2.7 Å"], "other_endings": [], "bonding": "shortest distance across 3.47 Å (Ba–S, the film's atom first); contacts within 1.17 times their covalent radii and 0.7 Å of both atoms' shortest: Ba–S 11.5 per nm² at 3.47–3.54 Å", "structure": {"cell_A": [[0.0, 5.499, 0.0], [-4.762, -2.749, 0.0], [0.0, 0.0, 57.6]], "symbols": "S Mo S S Mo S S Mo S S Mo S S Mo S S Mo S S Mo S S Mo S S Mo S S Mo S S Mo S S Mo S Ba O O O As O Ba O As O O O Ba Ba O O O As O Ba O As O O O Ba Ba O O O As O Ba O As O O O Ba", "substrate_atoms": 36, "positions_from_the_learned_potential_A": [[-1.59, 0.92, 6.52], [-3.18, 1.83, 8.08], [-1.59, 0.92, 9.63], [-3.17, 1.83, 12.68], [-1.59, 0.92, 14.24], [-3.17, 1.83, 15.79], [-1.59, 0.92, 18.88], [-3.17, 1.83, 20.44], [-1.59, 0.92, 22.0], [-3.18, 1.83, 25.0], [-1.59, 0.92, 26.56], [-3.18, 1.83, 28.11], [-3.18, -1.83, 6.52], [-0.0, 1.83, 8.08], [-3.18, -1.83, 9.63], [-0.0, 1.83, 12.68], [-3.17, -1.83, 14.24], [-0.0, 1.83, 15.79], [-3.17, -1.83, 18.88], [-0.0, 1.83, 20.44], [-3.17, -1.83, 22.0], [-0.0, 1.84, 25.0], [-3.18, -1.83, 26.55], [-0.01, 1.84, 28.11], [-0.0, 3.67, 6.52], [-1.59, -0.92, 8.08], [-0.0, 3.67, 9.63], [-1.59, 4.58, 12.68], [-0.0, 3.67, 14.24], [-1.59, 4.58, 15.79], [-0.0, 3.67, 18.88], [-1.59, 4.58, 20.44], [-0.0, 3.67, 22.0], [-1.59, -0.91, 25.0], [-0.0, 3.67, 26.56], [-1.58, -0.91, 28.11], [-4.69, 0.99, 51.08], [-4.71, -1.73, 50.57], [-2.32, 2.33, 50.58], [-2.27, -0.38, 50.59], [-1.51, 0.99, 49.95], [-4.69, 0.99, 48.5], [-3.1, -1.75, 48.42], [-1.52, 0.98, 48.26], [-4.69, 0.99, 46.81], [-1.5, 3.68, 46.21], [-3.85, -0.34, 46.21], [-3.95, 2.38, 46.21], [-1.51, 0.99, 45.61], [-3.1, -1.76, 43.9], [-3.11, 1.05, 43.3], [-0.77, -0.42, 43.3], [-0.66, 2.35, 43.3], [-4.69, 0.99, 42.68], [-3.1, -1.76, 41.21], [-1.51, 0.99, 41.1], [-4.69, 0.99, 40.99], [-3.1, -1.76, 39.52], [-4.67, -1.82, 38.9], [-2.26, 2.41, 38.9], [-2.36, -0.36, 38.9], [-4.69, 0.99, 38.3], [-1.51, 0.99, 36.59], [-1.53, 3.75, 36.03], [-3.89, -0.4, 36.03], [-3.88, 2.38, 36.03], [-3.1, -1.76, 35.42], [-1.51, 0.99, 33.98], [-4.69, 0.99, 33.78], [-3.1, -1.75, 33.73], [-1.51, 0.99, 32.28], [-3.08, 0.96, 31.67], [-0.7, -0.35, 31.66], [-0.76, 2.36, 31.66], [-3.11, -1.76, 31.12]], "relaxed_positions_A": [[-1.59, 0.92, 6.52], [-3.18, 1.83, 8.08], [-1.59, 0.92, 9.63], [-3.17, 1.83, 12.68], [-1.59, 0.92, 14.24], [-3.17, 1.83, 15.79], [-1.59, 0.92, 18.88], [-3.17, 1.83, 20.44], [-1.59, 0.92, 22.0], [-3.17, 1.84, 25.07], [-1.58, 0.93, 26.62], [-3.17, 1.84, 28.18], [-3.18, -1.83, 6.52], [-0.0, 1.83, 8.08], [-3.18, -1.83, 9.63], [0.0, 1.83, 12.68], [-3.17, -1.83, 14.24], [0.0, 1.83, 15.79], [-3.17, -1.83, 18.88], [0.0, 1.83, 20.44], [-3.17, -1.83, 22.0], [0.01, 1.84, 25.07], [-3.17, -1.82, 26.62], [0.0, 1.85, 28.18], [-0.0, 3.67, 6.52], [-1.59, -0.92, 8.08], [-0.0, 3.67, 9.63], [-1.59, 4.58, 12.68], [0.0, 3.67, 14.24], [-1.59, 4.58, 15.79], [0.0, 3.67, 18.88], [-1.59, 4.58, 20.44], [0.0, 3.67, 22.0], [-1.58, -0.91, 25.07], [0.01, 3.68, 26.62], [-1.58, -0.9, 28.17], [-4.69, 0.98, 51.1], [-4.72, -1.74, 50.59], [-2.32, 2.33, 50.59], [-2.28, -0.38, 50.6], [-1.52, 0.98, 49.97], [-4.7, 0.98, 48.52], [-3.1, -1.76, 48.44], [-1.52, 0.98, 48.27], [-4.69, 0.99, 46.83], [-1.5, 3.68, 46.22], [-3.85, -0.35, 46.22], [-3.96, 2.38, 46.23], [-1.52, 0.99, 45.63], [-3.11, -1.76, 43.91], [-3.12, 1.05, 43.32], [-0.77, -0.43, 43.32], [-0.67, 2.34, 43.32], [-4.69, 0.99, 42.7], [-3.11, -1.77, 41.23], [-1.52, 0.99, 41.12], [-4.69, 0.99, 41.01], [-3.11, -1.76, 39.53], [-4.68, -1.82, 38.91], [-2.27, 2.4, 38.91], [-2.37, -0.37, 38.91], [-4.69, 0.99, 38.32], [-1.52, 0.99, 36.6], [-1.53, 3.74, 36.02], [-3.9, -0.4, 36.02], [-3.89, 2.37, 36.02], [-3.11, -1.76, 35.42], [-1.52, 0.98, 33.94], [-4.7, 0.99, 33.8], [-3.11, -1.76, 33.73], [-1.52, 0.99, 32.25], [-3.09, 0.97, 31.63], [-0.72, -0.36, 31.62], [-0.75, 2.35, 31.62], [-3.11, -1.77, 31.17]], "largest_force_eV_per_A": 0.052}, "notes_on_the_results": {"warnings": ["In the slab of Ba₃As₂O₈, the elements' potentials have shifted from the bulk's by amounts that differ by 0.32 eV, and their mean places its edges."]}, "run_times": ["structure search with the learned potential PET-MAD and D3 (75 atoms): 149 s on 16 vCPUs (AMD EPYC).", "r²SCAN+rVV10 potentials and edges of a bulk crystal in our DFT code, 2 runs (6 to 13 atoms): 5 to 8 s each on 16 vCPUs (AMD EPYC, Intel Xeon).", "HSE06 band edges of a bulk crystal in our DFT code, 2 runs (6 to 13 atoms): 6 to 15 s each on 16 vCPUs (AMD EPYC).", "r²SCAN+rVV10 relaxation of a slab in our DFT code, 3 runs (36 to 75 atoms): 41 to 227 s each on 16 vCPUs (AMD EPYC, Intel Xeon).", "r²SCAN+rVV10 single point of a slab in our DFT code, 3 runs (36 to 75 atoms): 42 to 275 s each on 16 vCPUs (AMD EPYC, Intel Xeon)."]}